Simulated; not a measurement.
{"formula": "Hf2ZnGe4", "space_group": "Cmcm", "property": "plasma frequency and Fermi velocity", "method": {"name": "r²SCAN", "program": "The DFT code and BoltzTraP2 26.3.1", "known_error": "In our tests on 28 metals, its plasma frequencies missed the measured ones by 13% in the median and were mostly too high, most of all in the magnets Fe and FeSn, at 1.7 and 2.6 times the measured."}, "notes": ["BoltzTraP2 interpolated the bands from 15043 irreducible k-points. The sums over the Fermi surface are at 300 K, without spin–orbit coupling. The plasma frequency is Drude's, unscreened. All electrons are taken to have one mean free path λ, which isn't calculated. Correlations that make electrons heavier are left out."], "structure": {"cell": {"a": 3.791, "b": 33.851, "c": 3.767}, "sites": [["Hf", "4c", 0, 0.0471, 0.25], ["Hf", "4c", 0, 0.3258, 0.25], ["Zn", "4c", 0, 0.7499, 0.25], ["Ge", "4c", 0, 0.1964, 0.25], ["Ge", "4c", 0, 0.4737, 0.25], ["Ge", "4c", 0, 0.6107, 0.25], ["Ge", "4c", 0, 0.8891, 0.25]], "relaxed_in": "r²SCAN", "starting_structure": "a guess, made by putting other elements into another crystal's structure, and relaxing or resizing it with learned potentials"}, "values": {"plasma_frequency_eV": 3.07, "rms_fermi_velocity_1e5_m_per_s": 5.6, "resistivity_times_mean_free_path_1e-16_ohm_m2": 32.4, "lowest_plasma_frequency_eV": 1.54, "highest_plasma_frequency_eV": 3.63, "resistivity_times_mean_free_path_along_best_axis_1e-16_ohm_m2": 24.0, "resistivity_times_mean_free_path_along_worst_axis_1e-16_ohm_m2": 90.7}, "ground_state": {"method": "r²SCAN", "program": "dft", "energy_above_hull_meV_per_atom": 4, "magnetic_order": "none"}, "notes_on_the_results": {"notes": ["The plasma frequency is 3.63 eV along c, 3.56 along a and 1.54 along b, with a root mean square of 3.07. On their own k-mesh, these sums have 0.20 states per eV and atom at the Fermi level.", "The resistivity times λ is 24.0 × 10⁻¹⁶ Ω m² along c, 25.0 along a and 90.7 along b, with a harmonic mean of 32.4."]}, "run_times": {"this_property": ["r²SCAN single point with band energies, 26 runs (14 atoms, 216 k-points): from 14 s (bands at 65 k-points) to 2.0 min (bands at 1,672 k-points) on 16 vCPUs (AMD EPYC), summing to 30 min.", "BoltzTraP2, band interpolation and Boltzmann transport, 5 runs (14 atoms, 7 bands): from 2 s (65 irreducible k-points) to 47 s (2,729 irreducible k-points) on 4 vCPUs (AMD EPYC), summing to 63 s.", "BoltzTraP2, band interpolation and Boltzmann transport, 2 runs (14 atoms, 7 bands): 3.1 min (7,625 irreducible k-points) and 15 min (15,043 irreducible k-points) on 32 vCPUs.", "Together these used 18 vCPU-hours."]}}